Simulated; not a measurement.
{"series": "Local modes of an interstitial atom in rock-salt MgO", "what_changes": "the atom, with its charge", "about": "These values are gathered from the members' own records, and the series may have further members that aren't given here. A pair of members is compared in the methods that have both. The methods disagree on it if two put it in opposite orders, each by more than any stated margin, and it's otherwise too close to tell if one is within that margin. Signs are counted likewise. A percentage is null where the mean size is within the margin. Agreement between methods doesn't show that they're right.", "quantities": [{"quantity": "the harmonic wavenumber of the highest local vibrational mode of the defect's light atoms and their neighbours, in cm⁻¹", "methods_and_checks": [{"for": ["H_i(+1)", "H_i(-1)"], "about": "Plane-wave PAW DFT in VASP, by finite displacements, in cells of 64 to 224 sites. Each method relaxes the defect itself, on one fixed lattice. A mode counts as local only outside the host's phonon bands, so a defect with none may still vibrate faster than one whose mode lies in a gap between them. Another method's value is for the mode that is highest in r²SCAN, though it may not be that method's own highest. It's r²SCAN's value times their ratio, which may be from a smaller cell or fewer k-points. A small v is a vacancy. For modes of H, r²SCAN passed a check against 43 measured lines, mostly stretches, in Si, Ge, III–V and II–VI compounds and oxides. Taking the anharmonic fundamental where one is given, it was 3.3% off on average and 12% at worst, and its changes between defects in one host were 15% off, with the right sign in all 61 that were over 3%. Ten of those stretches have only a harmonic value, which was 5% too high on average. With the same anharmonic shifts, HSE06 was about 4% off (mostly too high), PBEsol 6% (mostly too low) and RPBE 3%."}, {"for": ["O_i(+1)", "O_i(-2)", "O_i(0)"], "about": "Plane-wave PAW DFT in VASP, by finite displacements, in cells of 64 to 224 sites. Each method relaxes the defect itself, on one fixed lattice. A mode counts as local only outside the host's phonon bands, so a defect with none may still vibrate faster than one whose mode lies in a gap between them. Another method's value is for the mode that is highest in r²SCAN, though it may not be that method's own highest. It's r²SCAN's value times their ratio, which may be from a smaller cell or fewer k-points. A small v is a vacancy. For modes of heavier atoms, r²SCAN passed a check against 45 measured lines in semiconductors, with none in an oxide. It found no mode for one. Its harmonic values of the rest were 2.0% off on average and 9% at worst, and its changes between defects in one host were 8% off, with the right sign in 269 of the 270 that were over 3%. HSE06 was about 2% off, and PBEsol and RPBE 3 to 4% too low."}], "members": [{"member": "H_i(+1)", "note": "In r²SCAN it lies 392% above the host's phonon bands. The light atom with the largest share is H (94%), which is nearest to O at 0.97 Å and Mg at 1.93 Å.", "r²SCAN": 3454.0, "HSE06": 3558.0, "PBEsol": 3218.0, "RPBE": 3318.0}, {"member": "H_i(-1)", "note": "In r²SCAN it lies 147% above the host's phonon bands. The light atom with the largest share is H (97%), which is nearest to Mg at 1.76 Å and Mg at 1.76 Å.", "r²SCAN": 1737.0, "HSE06": 1716.0, "PBEsol": 1679.0, "RPBE": 1713.0}, {"member": "O_i(+1)", "note": "In r²SCAN it lies 57% above the host's phonon bands. The light atom with the largest share is O (49%), which is nearest to O at 1.36 Å and Mg at 1.94 Å.", "r²SCAN": 1106.0, "HSE06": 1290.0, "PBEsol": 1089.0, "RPBE": 1077.0}, {"member": "O_i(-2)", "note": "In r²SCAN it lies 18% above the host's phonon bands. The light atom with the largest share is O (63%), which is nearest to Mg at 1.83 Å and Mg at 1.83 Å.", "r²SCAN": 831.0, "HSE06": 829.0, "PBEsol": 812.0, "RPBE": 824.0}, {"member": "O_i(0)", "note": "In r²SCAN it lies 57% above the host's phonon bands. The light atom with the largest share is O (50%), which is nearest to O at 1.42 Å and Mg at 1.92 Å.", "r²SCAN": 1107.0, "HSE06": 1189.0, "PBEsol": 1088.0, "RPBE": 1082.0}], "agreement": {"margin": 10.0, "all methods": {"on_each_member's_sign": {"agree": 5, "disagree": 0}, "on_each_pair's_order": {"agree": 9, "disagree": 0, "too_close_to_tell": 1}}, "HSE06 against r²SCAN": {"on_each_member's_sign": {"agree": 5, "disagree": 0}, "on_each_pair's_order": {"agree": 9, "disagree": 0, "too_close_to_tell": 1}, "mean_difference": 69.4, "mean_absolute_difference_as_percent_of_the_mean_size": 4.8, "mean_absolute_difference_in_changes_between_members_as_percent_of_their_mean_size": 8.8}, "PBEsol against r²SCAN": {"on_each_member's_sign": {"agree": 5, "disagree": 0}, "on_each_pair's_order": {"agree": 9, "disagree": 0, "too_close_to_tell": 1}, "mean_difference": -69.8, "mean_absolute_difference_as_percent_of_the_mean_size": 4.2, "mean_absolute_difference_in_changes_between_members_as_percent_of_their_mean_size": 8.1}, "RPBE against r²SCAN": {"on_each_member's_sign": {"agree": 5, "disagree": 0}, "on_each_pair's_order": {"agree": 9, "disagree": 0, "too_close_to_tell": 1}, "mean_difference": -44.2, "mean_absolute_difference_as_percent_of_the_mean_size": 2.7, "mean_absolute_difference_in_changes_between_members_as_percent_of_their_mean_size": 4.5}}}]}